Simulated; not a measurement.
{"formula": "KCmTe4", "space_group": "P4/nbm", "property": "Bader charges", "method": {"name": "r²SCAN+rVV10, with Bader's analysis of the density", "program": "our DFT code", "known_error": "In our tests on over 100 crystals, our DFT code's and VASP's mean charges of an element differed by 0.01 e in the median, and by about 0.3 e at most, in perchlorates, where our DFT code's match a calculation with all the electrons."}, "notes": ["A Bader charge is not an oxidation state: in a salt it's usually smaller, and in an alloy it also counts how the atoms share the space.", "Our own script averages the atoms' charges, and gives any maximum of the density on a bond between two like atoms of a non-metal or metalloid to those atoms.", "The values leave out spin–orbit coupling.", "The remaining notes are on the crystal's structure and ground state.", "Nearly all the compounds of Cm from which the hull is built are copies of like elements' compounds, so a missing competing phase is likelier than usual.", "Without spin–orbit coupling, a narrow gap in r²SCAN+rVV10 of a compound of Sb, Te, Hg or Tl can be too wide as well as too narrow.", "r²SCAN+rVV10 can choose the wrong magnetic order, or give one to a crystal that really has none."], "caution": "The crystal's structure or ground state is in some doubt; see the notes after the results.", "values": {"mean_charges_e": {"K": 0.8, "Cm": 1.6, "Te": -0.6}, "mean_basin_volumes_Å3": {"K": 22.2, "Cm": 21.5, "Te": 40.3}}, "structure": {"origin_choice": 2, "cell": {"a": 6.876, "c": 8.656}, "sites": [["K", "2a", 0.25, 0.25, 0], ["Cm", "2b", 0.25, 0.25, 0.5], ["Te", "8m", 0.1062, 0.8938, 0.2837]], "relaxed_in": "r²SCAN+rVV10", "starting_structure": "a guess, made by putting other elements into another crystal's structure, with its cell estimated from like compounds, by learned potentials and a fit to DFT's volumes"}, "ground_state": {"method": "r²SCAN+rVV10", "program": "our DFT code", "energy_above_hull_meV_per_atom": 0, "magnetic_order": "antiferromagnetic"}, "notes_on_the_results": {"notes": ["The remaining notes are on the crystal's structure and ground state.", "The ground state's band edges weren't searched for again with spin–orbit coupling, so its gap with that may be too wide."]}, "run_times": {"this_property": ["Our DFT code, r²SCAN+rVV10 single point with Bader charges (24 atoms, 4×4×4 k-mesh, spin-polarised): 69 s on 16 vCPUs (Intel Xeon)."]}}